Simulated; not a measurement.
{"material": "amorphous Si₆₅Y₃₅ oxynitride with 37% N", "family": "silicate, aluminate and oxynitride glasses", "design": {"Al": 0, "Mg": 0, "Sr": 0, "La": 0, "Y": 35, "Sc": 0, "Ta": 0, "Ti": 0, "nitrogen": 37}, "nominal_atomic_percent": {"Si": 25.59, "Y": 13.78, "O": 38.2, "N": 22.43}, "method": "One small cell of this glass, which a learned potential quenched from the melt. r²SCAN in the DFT code relaxed the atoms without spin, in a cell whose volume the potential had set, and HSE06 was run on the result. A gap lies between a cell's highest filled and lowest empty levels at Γ, so tail and defect states count. The formation energy is from the elements' crystals and O₂ and N₂ molecules, with no correction. The quench is many orders of magnitude faster than any real melt's, and the glass has no hydrogen or pores, so a deposited film may be denser or lighter. This composition may crystallise, unmix or lose nitrogen when it is really melted.", "check_against_measurements": "None of these values has been checked against measurements.", "atoms_in_the_cell": {"N": 18, "O": 30, "Si": 21, "Y": 10}, "shows_crystalline_order": false, "formation_energy_ev_per_atom": -2.42, "r2scan_gap_ev": 3.826, "hse06_gap_ev": 4.74, "relaxation": {"converged": true, "steps": 8, "energy_change_ev": -0.127, "largest_force_left_ev_per_angstrom": 0.021}, "structure_from_the_learned_potential": {"cubic_cell_side_angstrom": 10.067, "positions_angstrom": {"N": [[7.408, 4.542, 7.417], [6.563, 2.605, 9.265], [8.906, 8.15, 0.238], [8.082, 7.57, 7.644], [7.117, 9.848, 8.978], [4.81, 5.559, 2.082], [1.739, 8.435, 0.574], [0.367, 5.068, 1.614], [3.164, 2.059, 5.745], [2.771, 7.634, 3.401], [6.849, 9.138, 5.333], [5.155, 2.778, 1.63], [9.88, 5.447, 7.106], [3.982, 7.107, 9.899], [8.108, 5.933, 2.287], [6.46, 0.732, 3.242], [7.607, 1.663, 6.873], [0.422, 6.186, 4.361]], "O": [[2.903, 8.749, 8.131], [7.364, 6.429, 5.638], [0.194, 7.646, 2.409], [8.438, 4.559, 9.924], [3.015, 4.118, 0.798], [8.604, 3.429, 5.022], [3.922, 1.223, 3.443], [4.441, 0.205, 1.142], [2.292, 2.811, 8.258], [1.855, 6.291, 8.798], [1.882, 7.073, 6.022], [1.063, 9.179, 4.612], [5.498, 7.744, 7.375], [4.612, 6.48, 5.093], [9.686, 2.466, 8.392], [2.081, 4.529, 6.108], [1.479, 1.856, 3.494], [9.592, 9.852, 8.062], [3.37, 3.816, 3.509], [6.06, 3.32, 5.291], [5.057, 0.982, 7.872], [8.592, 3.085, 2.192], [0.15, 1.215, 6.017], [5.82, 5.075, 9.61], [0.228, 0.108, 1.855], [7.812, 8.518, 2.69], [3.861, 9.19, 5.296], [4.221, 4.163, 7.456], [5.386, 8.192, 3.288], [6.399, 7.388, 0.649]], "Si": [[2.453, 7.725, 9.32], [7.477, 3.285, 6.163], [5.184, 1.231, 2.234], [7.816, 7.492, 1.438], [7.084, 4.132, 9.037], [8.438, 8.844, 8.749], [4.177, 7.878, 4.34], [2.868, 2.366, 4.104], [9.311, 1.312, 7.354], [6.682, 9.177, 3.652], [8.828, 4.461, 1.466], [1.445, 7.625, 4.463], [9.799, 6.127, 2.812], [6.848, 7.901, 6.444], [2.947, 3.321, 6.848], [8.316, 5.968, 7.012], [0.904, 5.656, 5.92], [4.125, 3.986, 2.023], [6.684, 1.261, 8.315], [5.222, 6.228, 0.566], [0.172, 8.739, 1.118]], "Y": [[3.817, 6.352, 7.204], [4.34, 2.876, 9.424], [6.177, 5.231, 4.042], [5.047, 9.091, 9.275], [5.413, 1.021, 5.496], [9.316, 1.73, 3.7], [1.997, 10.051, 6.43], [0.63, 4.28, 8.967], [2.332, 9.852, 2.512], [2.412, 6.249, 1.58]]}}, "structure_relaxed_by_dft": {"cubic_cell_side_angstrom": 10.067, "positions_angstrom": {"N": [[7.421, 4.522, 7.434], [6.552, 2.59, 9.264], [8.906, 8.155, 0.253], [8.091, 7.557, 7.644], [7.11, 9.831, 8.952], [4.806, 5.58, 2.11], [1.743, 8.439, 0.574], [0.358, 5.046, 1.64], [3.145, 2.072, 5.745], [2.772, 7.65, 3.367], [6.842, 9.131, 5.346], [5.201, 2.815, 1.674], [9.882, 5.434, 7.088], [3.968, 7.075, 9.907], [8.096, 5.924, 2.296], [6.483, 0.738, 3.271], [7.595, 1.649, 6.865], [0.423, 6.182, 4.361]], "O": [[2.878, 8.712, 8.118], [7.37, 6.419, 5.644], [0.221, 7.63, 2.432], [8.445, 4.554, 9.932], [3.041, 4.127, 0.792], [8.59, 3.448, 5.037], [3.945, 1.243, 3.445], [4.465, 0.284, 1.118], [2.302, 2.819, 8.249], [1.819, 6.271, 8.83], [1.897, 7.108, 5.99], [1.029, 9.178, 4.595], [5.498, 7.743, 7.363], [4.631, 6.508, 5.067], [9.678, 2.448, 8.38], [2.112, 4.573, 6.132], [1.495, 1.86, 3.471], [9.588, 9.847, 8.036], [3.359, 3.828, 3.5], [6.05, 3.32, 5.314], [5.051, 0.971, 7.897], [8.543, 3.083, 2.199], [0.135, 1.227, 5.994], [5.832, 5.054, 9.651], [0.229, 0.089, 1.878], [7.812, 8.501, 2.695], [3.844, 9.189, 5.288], [4.234, 4.174, 7.457], [5.365, 8.263, 3.263], [6.388, 7.395, 0.642]], "Si": [[2.443, 7.695, 9.318], [7.465, 3.274, 6.18], [5.227, 1.263, 2.251], [7.803, 7.485, 1.436], [7.085, 4.118, 9.051], [8.442, 8.835, 8.748], [4.173, 7.898, 4.306], [2.884, 2.374, 4.098], [9.298, 1.308, 7.331], [6.692, 9.179, 3.666], [8.822, 4.451, 1.471], [1.427, 7.631, 4.41], [9.787, 6.116, 2.82], [6.855, 7.889, 6.447], [2.959, 3.338, 6.853], [8.311, 5.953, 7.022], [0.928, 5.691, 5.931], [4.135, 4.003, 2.026], [6.676, 1.252, 8.307], [5.218, 6.222, 0.581], [0.177, 8.724, 1.139]], "Y": [[3.84, 6.347, 7.178], [4.348, 2.857, 9.453], [6.183, 5.209, 4.047], [5.048, 9.081, 9.267], [5.401, 1.0, 5.487], [9.324, 1.764, 3.728], [1.962, 10.019, 6.397], [0.62, 4.244, 8.931], [2.363, 9.89, 2.473], [2.39, 6.227, 1.587]]}}, "run_times": ["a learned potential's quench at 7 K/ps in LAMMPS, 4 melts to a run, 4 runs (399 to 401 atoms): 3,847 to 5,896 s each on 4 vCPUs (AMD EPYC, Intel Xeon).", "a learned potential's quench of 6 small cells in LAMMPS (76 atoms): 307 s on 4 vCPUs (Intel Xeon).", "r²SCAN relaxation, 6 runs (76 to 81 atoms): 19 to 51 s each on 16 vCPUs (AMD EPYC, Intel Xeon).", "r²SCAN single point, 6 runs (76 to 81 atoms): 5 to 9 s each on 16 vCPUs (AMD EPYC, Intel Xeon).", "HSE06 single point, 6 runs (76 to 81 atoms): 11 to 21 s each on 16 vCPUs (AMD EPYC)."]}